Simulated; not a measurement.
{"formula": "Rh4Sn3Bi", "space_group": "Pm", "property": "orbital make-up of the electronic states", "method": {"name": "r²SCAN, with Löwdin's projections of the states", "program": "our DFT code", "known_error": "In our tests on 61 crystals, our DFT code and VASP agreed within 0.05 eV on a centre and 1 point on a share nine times in ten, but another choice of orbitals often changes a share by 10 to 60% of itself, and typically moves a centre by 0.1 eV, or by 0.3 for an early metal's d and 0.7 for a metal's p."}, "notes": ["Our DFT code projects the states on free atoms' orbitals, made orthogonal by Löwdin's method, and our own script averages over energy, so counts and shares are approximate.", "A shell's centre is the mean energy of the middle 80% of its filled states, over all its element's atoms, and its marks are the means around their 10% and 90% points. Its count includes its share of the bonds, so a formally empty shell has one too.", "Energies are from the Fermi level, and states are counted down to −12 eV, or −17 for Sn 5s, Sn 5p, Bi 6s and Bi 6p. A shell may have gaps between its marks, so its centre is a mean and needn't be a level. Weight in a distant band can pull a mark far out, and the centre too.", "Densities of states are of both spins, and are converged to about 5%, except beside narrow peaks and in dips. Those at the Fermi level are averaged over about 0.1 eV, so beside a steep edge they take in its tail.", "The rest of the states lies in shells that aren't named, such as most elements' outer s, or in no orbital, as between the atoms. Most metals' empty p shells aren't projected on, so their neighbours' counts and shares take in part of that weight.", "These states are calculated without spin–orbit coupling, which would split Bi 6p and Sn 5p."], "structure": {"cell": {"a": 5.819, "b": 3.963, "c": 6.655, "beta": 90.11}, "sites": [["Rh", "1a", 0, 0, 0], ["Rh", "1a", 0.492, 0, 0.9294], ["Rh", "1b", 0.0092, 0.5, 0.44], ["Rh", "1b", 0.5071, 0.5, 0.507], ["Sn", "1a", 0.2885, 0, 0.3121], ["Sn", "1a", 0.794, 0, 0.6311], ["Sn", "1b", 0.2087, 0.5, 0.8051], ["Bi", "1b", 0.709, 0.5, 0.1316]], "relaxed_in": "r²SCAN", "starting_structure": "a guess, made by putting other elements into another crystal's structure, and relaxing or resizing it with learned potentials"}, "values": {"filled_shells": {"Rh 4d": {"electrons_per_atom": 8.5, "centre_eV": -2.38, "lower_mark_eV": -4.3, "upper_mark_eV": -1.0}, "Sn 5s": {"electrons_per_atom": 1.4, "centre_eV": -7.64, "lower_mark_eV": -9.2, "upper_mark_eV": -3.5}, "Sn 5p": {"electrons_per_atom": 2.4, "centre_eV": -3.26, "lower_mark_eV": -6.2, "upper_mark_eV": -0.8}, "Bi 6s": {"electrons_per_atom": 1.7, "centre_eV": -11.51, "lower_mark_eV": -12.2, "upper_mark_eV": -6.1}, "Bi 6p": {"electrons_per_atom": 3.0, "centre_eV": -3.7, "lower_mark_eV": -6.1, "upper_mark_eV": -1.0}}, "states_at_the_fermi_level_per_eV_per_atom": 0.43, "mean_states_per_eV_per_atom_in_ranges_from_the_fermi_level": {"−1.5 to 0 eV": 0.86, "−0.3 to 0 eV": 0.44, "0 to 0.3 eV": 0.37, "0 to 1.5 eV": 0.38}, "shares_at_the_fermi_level_percent": {"Rh 4d": 49, "Sn 5p": 29, "Bi 6p": 11, "Sn 5s": 4, "Bi 6s": 1, "the rest": 5}, "states_at_the_fermi_level_per_eV_per_atom_of_its_element": {"Rh 4d": 0.42, "Sn 5s": 0.048, "Sn 5p": 0.34, "Bi 6s": 0.047, "Bi 6p": 0.39}}, "ground_state": {"method": "r²SCAN", "program": "our DFT code", "energy_above_hull_meV_per_atom": 2, "magnetic_order": "none"}, "notes_on_the_results": {"notes": ["Within 1.5 eV of the Fermi level the density of states, per eV and atom and averaged over about 0.1 eV, is highest (1.98) at the lower end of that range. Within 1.5 eV of the Fermi level it is lowest (0.25) at +0.40 eV."]}, "run_times": {"this_property": ["Our DFT code, r²SCAN single point with density of states (8 atoms, 324 k-points, 1,870-point k-mesh for the density of states): 56 s on 16 vCPUs (AMD EPYC)."]}}